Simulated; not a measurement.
{"reaction": "SiCl(CH3)3 + SiH2 → CH3SiH2SiCl(CH3)CH3", "what": "Insertion in the gas: SiH2 inserts into the Si–CH3 bond.", "about": "One reaction of two uncharged molecules in the gas. The first is a precursor for atomic layer or chemical vapour deposition, a fragment of one or the product of its earlier exchanges, and the other a co-reactant, etchant, by-product or radical that it may meet. Such reactions run where doses overlap, and are only analogues of those on a surface. The reaction was listed by rule, so the same pair may react faster in another way, and its molecules may never have been made. Each is taken as a monomer, though some, such as BH3 and many of Al's, dimerise. Formulas show which atoms are joined, and no multiple bonds.", "method": {"program": "PySCF 2.15.1, in Gaussian basis sets with density fitting. Elements beyond Kr have scalar-relativistic core potentials, and lighter ones no relativity.", "search": "The learned potential OrbMol-v2 searched each molecule's shapes, conformers and spins. It sought the path from random guesses with the bonds half made, and by drawing the free molecules together, and followed each saddle down on both sides. Isomers of one complex are taken to interconvert freely.", "structures": "The lowest few forms of each molecule and the lowest path's saddles were relaxed in ωB97X-D3(BJ), in def2-TZVP with def2-SVP on C and H. So were that path's intermediates, and the reactants' complex and the deepest one where the potential binds them by over 34 kJ/mol, in one whole spin. That functional also gave the harmonic vibrations (by finite differences), the dipoles, the Mayer bond orders and the Hirshfeld charges, whose free atoms are spherical, spin-restricted Hartree–Fock ones.", "energies": "Single points on those structures in def2-TZVPD, with no counterpoise correction. ωB97M-V is the main method, and each molecule has the spin that is lowest in it. Open shells are unrestricted, and so is a singlet saddle, pair's complex or molecule with a partly filled d shell, where ωB97X-D3(BJ) finds that lower. Those states were tested for stability only in that functional, from which the others start. The d⁰ molecules of Cr, Ru and Os were tested too, unless a doubt says otherwise, but are taken as open shells only where all four functionals prefer that by 8 kJ/mol or more, since exact exchange favours it. Other singlet molecules are restricted and untested. r²SCAN has no exact exchange, and usually puts barriers too low. Spin–orbit coupling is left out, but for the levels of free O, OH and halogen atoms, which are from separate first-order PBE0 runs in our DFT code.", "CCSD(T)": "On restricted Hartree–Fock orbitals with a frozen core, in def2-TZVPP, plus MP2's change on going to def2-QZVPP. It isn't extrapolated to a complete basis. Transition metals' outer s and p shells, and the d shells of Ga to Br and In to I, are correlated in these valence bases with no counterpoise correction, which overbinds their saddles and complexes (by up to 26 kJ/mol, or 39%, in a few tests in MP2).", "thermal_terms": "Ideal gases at 1 bar, of rigid rotors with unscaled harmonic vibrations, each in one conformer. The entropy of modes under about 100 cm⁻¹ is damped by Grimme's formula. All the methods share these terms.", "rates": "Transition-state theory from the free reactants over each saddle, with Eckart's tunnelling. That is in series with their meeting, as hard spheres 5 Å across, and with the products' parting, by detailed balance with such a meeting (or for a single product, with its falling apart at kT/h). They're forward rates, in the limit of high pressure, with any complex in a steady state. An error of 10 kJ/mol changes one eightfold at 300 °C. The shared entropies' error can be tenfold too, and isn't in the spread."}, "known_errors": ["Against measurements on small molecules, ωB97M-V missed three of our five marks. Its reaction enthalpies are off by 7 kJ/mol on average (8%) in 27 cases with no transition metal, which passed, and by 20 (24%) in 14 with one, which missed. Its 16 rates of abstraction are off threefold on average, which passed. Its 12 other rates are off twentyfold, and their changes between like cases by 106%, which missed. The worst are its only two of transition metals: Ti(NMe2)4 with NH3 is ten million times too slow, for no known reason, and Fe(CO)4 with H2, which changes spin, 20,000 times too fast. Its 20 activation energies are off by 7 kJ/mol (42%), which missed. In that order CCSD(T), which lacks that Ti case, is off by 6%, 16%, elevenfold, eightfold and 21%. Four more cases have no calculated rate. Nearly all the rates are of silanes and germanes, and none is of Mo, W, Ru, Rh or Ir, nor of an exchange between centres, a silylation, an addition to an oxo or a transfer of O.", "In 47 random cases with a rate, most of them small, a separate search from other random starts gave one over ten times higher in 1 (2%), by 300,000 times, and over ten times lower in 2.", "DFT refines only the potential's lowest saddle for a stage, unless that fails. "], "molecules": {"SiCl(CH3)3": {"spin": "singlet", "reacting_bonds": ["Si–C 1.86 Å, order 1.15"], "charges_e": ["Si +0.39"], "dipole_D": 2.32, "symmetry_number": 3}, "SiH2": {"spin": "singlet", "dipole_D": 0.27, "symmetry_number": 2}, "CH3SiH2SiCl(CH3)CH3": {"spin": "singlet", "reacting_bonds": ["Si–Si 2.33 Å, order 0.92", "Si–C 1.87 Å, order 1.11"], "charges_e": ["Si +0.28", "Si +0.22"], "dipole_D": 1.83, "symmetry_number": 1}}, "the_parted_bond_in_the_product": "Si–C 3.45 Å, order 0.00", "reaction_enthalpy_at_298_K_kJ_mol": {"ωB97M-V": -202.0, "PW6B95-D3(BJ)": -218.4, "PBE0-D3(BJ)": -232.6, "r²SCAN-D4": -234.0, "CCSD(T)": -207.7, "range": "32.0 kJ/mol, 15% of their mean size", "signs": "agree"}, "of_which_zero_point_kJ_mol": 15.8, "reaction_entropy_at_298_K_J_mol_K": -138.6, "ωB97M-V_reaction_free_energy_at_1_bar_kJ_mol": {"100 °C": -149.7, "200 °C": -134.9, "300 °C": -120.1, "400 °C": -105.3}, "paths": [{"whole_spin": "singlet", "tries": 128, "path": "The lowest found. A lower one may exist.", "stages": [{"saddle_between": "the reactants' complex and the product, by descents on the potential, whose saddle is like this one", "imaginary_mode_cm-1": "315i", "enthalpy_over_the_free_reactants_at_298_K_kJ_mol": {"ωB97M-V": 34.8, "PW6B95-D3(BJ)": 15.0, "PBE0-D3(BJ)": 5.1, "r²SCAN-D4": 2.6, "CCSD(T)": 38.7, "range": "36.1 kJ/mol, 188% of their mean size", "signs": "agree"}, "of_which_zero_point_kJ_mol": 12.7, "entropy_at_298_K_J_mol_K": -163.1, "parting": ["Si–C 2.14 Å, order 0.60"], "forming": ["Si–Si 2.34 Å, order 0.82", "Si–C 2.16 Å, order 0.60"], "charge_on_the_first_reactants_atoms_e": 0.01, "structure_Å": "C 0.00 0.00 0.00; H 1.05 0.32 -0.08; H -0.62 0.90 0.10; H -0.31 -0.53 -0.91; Si -0.23 -1.09 1.50; C 0.97 -2.45 1.93; H 2.01 -2.10 1.83; H 0.82 -2.77 2.97; H 0.81 -3.33 1.28; C -1.56 -0.40 3.03; H -1.65 0.26 3.90; H -1.79 -1.41 3.39; H -2.32 -0.06 2.31; Cl -1.87 -2.30 0.79; Si 0.42 0.46 3.14; H 0.62 0.09 4.57; H -0.07 1.87 3.16"}], "lowest_complexes_found": [{"what": "the reactants' complex", "enthalpy_over_the_free_reactants_at_298_K_kJ_mol": {"ωB97M-V": -43.6, "PW6B95-D3(BJ)": -51.0, "PBE0-D3(BJ)": -56.6, "r²SCAN-D4": -55.1, "range": "13.0 kJ/mol, 25% of their mean size", "signs": "agree"}, "entropy_at_298_K_J_mol_K": -130.8, "parting": ["Si–C 1.85 Å, order 1.18"], "forming": ["Si–Si 3.53 Å, order 0.03", "Si–C 3.76 Å, order 0.00"], "other_bonds_between_the_two": ["Cl–Si 2.47 Å, order 0.44"], "charge_on_the_first_reactants_atoms_e": 0.24}]}], "rates": {"°C": [100, 200, 300, 400], "log10_rate_constant_cm3_per_molecule_and_s": {"ωB97M-V": [-19.8, -18.6, -17.8, -17.2], "PW6B95-D3(BJ)": [-17.0, -16.4, -16.0, -15.7], "PBE0-D3(BJ)": [-15.7, -15.4, -15.1, -14.9], "r²SCAN-D4": [-15.3, -15.1, -14.9, -14.7], "CCSD(T)": [-20.3, -19.1, -18.2, -17.5], "range": [5.0, 4.0, 3.3, 2.8]}, "ωB97M-V_log10_chance_per_collision": [-10.5, -9.3, -8.6, -8.0], "ωB97M-V_limited_at_300_°C_by": "a saddle", "ωB97M-V_tunnelling_factor_at_the_highest_saddle": [1.1, 1.0, 1.0, 1.0]}, "doubts": ["A single product has to lose its energy in collisions, so at a reactor's low pressure the rate can be far lower, or the product may fall apart in another way."], "run_times": ["search over shapes, conformers and spins, with the learned potential OrbMol-v2, 3 runs (3 to 17 atoms): 13 to 35 s each on 4 vCPUs (AMD EPYC, Intel Xeon).", "ωB97X-D3(BJ) relaxations and vibrations, and single points in four functionals, in PySCF, 2 runs (14 to 17 atoms): 279 to 509 s each on 8 vCPUs (AMD EPYC, Intel Xeon).", "ωB97X-D3(BJ) relaxations and vibrations, and single points in four functionals, in PySCF (3 atoms): 13 s on 4 vCPUs (AMD EPYC).", "search for a reaction's path, with the learned potential OrbMol-v2, 2 runs (17 atoms): 214 to 226 s each on 16 vCPUs (Intel Xeon).", "ωB97X-D3(BJ) saddle search and vibrations, and single points in four functionals, in PySCF (17 atoms): 594 s on 8 vCPUs (AMD EPYC).", "ωB97X-D3(BJ) relaxation of a complex, its vibrations, and single points in four functionals, in PySCF (17 atoms): 686 s on 8 vCPUs (AMD EPYC).", "CCSD(T) in a triple-zeta basis, and MP2 in that and a quadruple-zeta one, in PySCF, 3 runs (14 to 17 atoms): 504 to 1,230 s each on 16 vCPUs (AMD EPYC).", "CCSD(T) in a triple-zeta basis, and MP2 in that and a quadruple-zeta one, in PySCF (3 atoms): 7 s on 4 vCPUs (AMD EPYC)."]}